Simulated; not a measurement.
{"series": "Paramagnetic pairs with Li on a site of Ga in wurtzite GaN, at the charge +1", "what_changes": "its partner (a small v is a vacancy)", "about": "These values are gathered from the members' own records, and the series may have further members that aren't given here. A pair of members is compared in the methods that have both. The methods disagree on it if two put it in opposite orders, each by more than any stated margin, and it's otherwise too close to tell if one is within that margin. Signs are counted likewise. A percentage is null where the mean size is within the margin. Agreement between methods doesn't show that they're right.", "quantities": [{"quantity": "the principal hyperfine coupling of ⁶⁹Ga, for the shell and along the axis where it's largest in HSE06, in MHz", "methods_and_checks": ["These are calculated by DFT in VASP, in HSE06, a dielectric-dependent PBE0, r²SCAN and PBEsol, all at HSE06's static structure, with no spin–orbit coupling. Even in the hybrids, a small isotropic part can be off by tens of per cent or more for that reason, as each record's tests on radicals show. Each cell has one k-point. For the same spin density a coupling goes as 1/S. Against measured couplings, HSE06's median error in size was 7% for nuclei other than transition-metal guests' own, which passed our check, and 39% for those, which missed it: d³ and d⁵ ions were too small, and the d⁷ and d⁸ ions of Co, Ni and Cu too large."], "members": [{"member": "As_N, S = 1/2", "note": "perhaps not the lowest state. In PBEsol this coupling differs between the one k-point and a mesh by 10% of the larger.", "HSE06": 73.5, "DD-PBE0": 72.8, "r²SCAN": 69.0, "PBEsol": 79.1}, {"member": "Be_i, S = 1/2", "HSE06": -104.0, "DD-PBE0": -100.0, "r²SCAN": -103.0, "PBEsol": -68.4}, {"member": "F_N, S = 1/2", "HSE06": -108.0, "DD-PBE0": -104.0, "r²SCAN": -107.0, "PBEsol": -74.2}, {"member": "Fe_Ga, S = 3", "note": "has opposed spins", "HSE06": -18.0, "DD-PBE0": -17.3, "r²SCAN": -17.8, "PBEsol": -12.9}, {"member": "Ge_Ga, S = 1", "HSE06": -56.1, "DD-PBE0": -54.2, "r²SCAN": -55.3, "PBEsol": -38.6}, {"member": "H_i, S = 1", "HSE06": -58.1, "DD-PBE0": -56.3, "r²SCAN": -56.4, "PBEsol": -38.1}, {"member": "Li_i, S = 1", "HSE06": -53.3, "DD-PBE0": -51.4, "r²SCAN": -53.0, "PBEsol": -36.2}, {"member": "Mn_Ga, S = 1/2", "note": "another state is close; has opposed spins", "HSE06": 99.8}, {"member": "O_N, S = 1", "HSE06": -57.8, "DD-PBE0": -55.7, "r²SCAN": -56.6, "PBEsol": -38.3}, {"member": "P_N, S = 1/2", "note": "never the lowest charge. In PBEsol this coupling differs between the one k-point and a mesh by 13% of the larger.", "HSE06": 32.5, "DD-PBE0": 32.1, "r²SCAN": 23.0, "PBEsol": 37.8}, {"member": "S_N, S = 1", "HSE06": -51.9, "DD-PBE0": -50.1, "r²SCAN": -52.9, "PBEsol": -39.0}, {"member": "Si_Ga, S = 1", "HSE06": -60.2, "DD-PBE0": -57.4, "r²SCAN": -57.7, "PBEsol": -39.9}]}, {"quantity": "the principal hyperfine coupling of ¹⁴N, for the shell and along the axis where it's largest in HSE06, in MHz", "methods_and_checks": ["These are calculated by DFT in VASP, in HSE06, a dielectric-dependent PBE0, r²SCAN and PBEsol, all at HSE06's static structure, with no spin–orbit coupling. Even in the hybrids, a small isotropic part can be off by tens of per cent or more for that reason, as each record's tests on radicals show. Each cell has one k-point. For the same spin density a coupling goes as 1/S. Against measured couplings, HSE06's median error in size was 7% for nuclei other than transition-metal guests' own, which passed our check, and 39% for those, which missed it: d³ and d⁵ ions were too small, and the d⁷ and d⁸ ions of Co, Ni and Cu too large."], "members": [{"member": "As_N, S = 1/2", "note": "perhaps not the lowest state", "HSE06": 42.4, "DD-PBE0": 40.2, "r²SCAN": 44.2, "PBEsol": 33.4}, {"member": "Be_i, S = 1/2", "note": "In PBEsol this coupling differs between the one k-point and a mesh by 11% of the larger.", "HSE06": 96.3, "DD-PBE0": 89.8, "r²SCAN": 102.0, "PBEsol": 50.9}, {"member": "F_N, S = 1/2", "HSE06": 99.1, "DD-PBE0": 92.8, "r²SCAN": 110.0, "PBEsol": 59.4}, {"member": "Fe_Ga, S = 3", "note": "has opposed spins", "HSE06": 15.9, "DD-PBE0": 14.8, "r²SCAN": 17.4, "PBEsol": 9.03}, {"member": "Ge_Ga, S = 1", "HSE06": 49.0, "DD-PBE0": 45.7, "r²SCAN": 54.1, "PBEsol": 29.0}, {"member": "H_i, S = 1", "note": "In PBEsol this coupling differs between the one k-point and a mesh by 12% of the larger.", "HSE06": 46.5, "DD-PBE0": 42.3, "r²SCAN": 45.4, "PBEsol": 22.5}, {"member": "Li_i, S = 1", "HSE06": 48.5, "DD-PBE0": 45.3, "r²SCAN": 52.3, "PBEsol": 26.7}, {"member": "Mn_Ga, S = 1/2", "note": "another state is close; has opposed spins", "HSE06": -101.0}, {"member": "O_N, S = 1", "HSE06": 47.6, "DD-PBE0": 44.0, "r²SCAN": 50.8, "PBEsol": 26.6}, {"member": "P_N, S = 1/2", "note": "never the lowest charge", "HSE06": 21.0, "DD-PBE0": 20.7, "r²SCAN": 23.8, "PBEsol": 19.6}, {"member": "S_N, S = 1", "HSE06": 49.3, "DD-PBE0": 46.3, "r²SCAN": 55.6, "PBEsol": 28.8}, {"member": "Si_Ga, S = 1", "HSE06": 48.5, "DD-PBE0": 45.1, "r²SCAN": 52.9, "PBEsol": 28.2}]}]}